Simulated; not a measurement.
{"formula": "Y2Ga3Sn", "space_group": "Pmm2", "property": "Bader charges", "method": {"name": "r²SCAN, with Bader's analysis of the density", "program": "our DFT code", "known_error": "In our tests on over 100 crystals, our DFT code's and VASP's mean charges of an element differed by 0.01 e in the median, and by about 0.3 e at most, in perchlorates, where our DFT code's match a calculation with all the electrons."}, "notes": ["Sites are numbered by element in the order of the structure's list, and are given only where an element's atoms differ by 0.05 e or more.", "A Bader charge is not an oxidation state: in a salt it's usually smaller, and in an alloy it also counts how the atoms share the space.", "Our own script averages the atoms' charges, and gives any maximum of the density on a bond between two like atoms of a non-metal or metalloid to those atoms.", "Electrons between the atoms, as in an electride, count as an atom's unless the density has a maximum there.", "The values leave out spin–orbit coupling."], "structure": {"cell": {"a": 4.15, "b": 4.286, "c": 7.471}, "sites": [["Y", "1a", 0, 0, 0], ["Y", "1b", 0, 0.5, 0.5195], ["Ga", "1c", 0.5, 0, 0.3633], ["Ga", "1c", 0.5, 0, 0.6833], ["Ga", "1d", 0.5, 0.5, 0.8291], ["Sn", "1d", 0.5, 0.5, 0.1745]], "relaxed_in": "r²SCAN", "starting_structure": "a guess, made by putting other elements into a structure that a learned potential had relaxed, and scaling its cell"}, "values": {"mean_charges_e": {"Y": 1.59, "Ga": -0.74, "Sn": -0.97}, "charges_of_unlike_sites_e": {"Ga1": -0.69, "Ga2": -0.76, "Ga3": -0.76}, "mean_basin_volumes_Å3": {"Y": 17.4, "Ga": 22.8, "Sn": 29.8}}, "ground_state": {"method": "r²SCAN", "program": "our DFT code", "energy_above_hull_meV_per_atom": 69, "magnetic_order": "none"}, "run_times": {"this_property": ["Our DFT code, r²SCAN single point with Bader charges (6 atoms, 720 k-points): 42 s on 4 vCPUs (AMD EPYC)."]}}